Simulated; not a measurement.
{"step": "CCHCH2CCCH2CH2CHO* → CCHCH2CCCH2CH2CO* + H*", "face": "Ir(211)", "method": "r²SCAN+rVV10 single points in two plane-wave PAW programs, our DFT code and VASP 6.6.1 (at 600 eV, mostly on its GW or hard potentials, with real-space projectors and from a rough start in RPBE), on a saddle and the minima on its two sides, as rev-vdW-DF2 made them from a learned potential's path. They share the slab of 72 atoms, the k-mesh and the smearing. Both values are without spin, so that they can be compared. rev-vdW-DF2 found no moment at the saddle, though r²SCAN may have a lower, magnetic state. The minima needn't be the lowest states of the reactants and products, and a star marks what is adsorbed. This tests the programs, and says nothing of the functional's own error.", "bonded": {"before": "C to 3 Ir; C to 1 Ir (×2); C to 2 Ir (×2); O to 1 Ir", "top": "C to 3 Ir; C to 1 Ir (×2); C to 2 Ir (×2); H to 1 Ir; O to 1 Ir", "after": "C to 3 Ir; C to 1 Ir (×2); C to 2 Ir (×2); H to 2 Ir; O to 1 Ir"}, "top_above_the_minimum_before_it_eV": {"our DFT code": 0.345, "VASP": 0.347, "difference": "0.002 eV, 0.6% of their mean size"}, "top_above_the_minimum_after_it_eV": {"our DFT code": 0.521, "VASP": 0.522, "difference": "0.001 eV, 0.2% of their mean size"}, "run_times": ["r²SCAN+rVV10 single point on a slab in our DFT code, with a search for lower electronic states, 3 runs (89 atoms): 175 to 361 s each on 16 vCPUs (AMD EPYC, Intel Xeon)."]}